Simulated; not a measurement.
{"solid": "NiB", "about": "A crystal that was tested as a rival to conductors in their atomic layer deposition. It may be unstable, or no solid at these temperatures. It was relaxed from a database's structure, with no shaking. No other forms were searched, so this needn't be the lowest or the usual one.", "method": "Plane-wave PAW DFT, with no Hubbard U or spin–orbit coupling. rev-vdW-DF2 made the structures, and the other functionals are single points on those. Each energy had a search for lower electronic states, and is extrapolated to no smearing. optB88-vdW is close kin to rev-vdW-DF2, so their agreement shows little, and RPBE has no dispersion, which leaves layered and molecular crystals strained or unbound. Every functional's thermal terms come from rev-vdW-DF2's harmonic phonons (by phonopy), at a fixed volume, with no electronic, magnetic or configurational entropy. Melting, sublimation and other changes of phase are ignored.", "lab_check": "This sort of solid hasn't been checked against measurements here.", "formation_in_eV_an_atom": {"from": "solid Ni and α-boron", "static_energy": {"rev-vdW-DF2": -0.238, "r²SCAN+rVV10": -0.253, "optB88-vdW": -0.192, "RPBE": -0.227}, "agreement_on_that": "The methods agree on the sign, and range over 0.06 eV an atom, or 27% of their mean.", "enthalpy_at_298_K": {"rev-vdW-DF2": -0.25, "r²SCAN+rVV10": -0.265, "optB88-vdW": -0.204, "RPBE": -0.239}, "free_energy_at_200_°C": {"rev-vdW-DF2": -0.257, "r²SCAN+rVV10": -0.272, "optB88-vdW": -0.211, "RPBE": -0.246}, "free_energy_at_300_°C": {"rev-vdW-DF2": -0.26, "r²SCAN+rVV10": -0.275, "optB88-vdW": -0.213, "RPBE": -0.249}, "free_energy_at_400_°C": {"rev-vdW-DF2": -0.262, "r²SCAN+rVV10": -0.277, "optB88-vdW": -0.215, "RPBE": -0.251}}, "in_rev-vdW-DF2": {"space_group": "Cmcm (63)", "volume_in_Å³_an_atom": 8.02, "shortest_distances_in_Å": {"B–B": 1.783, "B–Ni": 2.095, "Ni–Ni": 2.577}, "structure": {"cell": {"a_Å": 3.953, "b_Å": 3.953, "c_Å": 2.974, "alpha": 90.0, "beta": 90.0, "gamma": 136.311}, "fractional_positions": "Ni 0.1474 0.8526 0.7500; Ni 0.8526 0.1474 0.2500; B 0.4329 0.5671 0.7500; B 0.5671 0.4329 0.2500"}, "phonons": {"atoms_in_the_supercell": 56, "highest_in_cm⁻¹_with_no_LO–TO_splitting": 776, "zero_point_energy_in_eV_an_atom": 0.069, "entropy_at_298_K_in_J/K_a_mole_of_formula_units": 35.5}}, "run_times": ["rev-vdW-DF2 relaxation of a crystal (4 atoms): 7 s on 16 vCPUs (AMD EPYC).", "rev-vdW-DF2 single point, with a search for lower electronic states (4 atoms): 14 s on 16 vCPUs (AMD EPYC).", "r²SCAN+rVV10 single point, with a search for lower electronic states (4 atoms): 15 s on 16 vCPUs (AMD EPYC).", "optB88-vdW single point, with a search for lower electronic states (4 atoms): 13 s on 16 vCPUs (AMD EPYC).", "RPBE single point, with a search for lower electronic states (4 atoms): 10 s on 16 vCPUs (AMD EPYC).", "rev-vdW-DF2 forces for phonopy's finite displacements, in the DFT code (56 atoms): 129 s on 16 vCPUs (AMD EPYC)."]}